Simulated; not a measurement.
{"formula": "Ag2CrO4", "space_group": "Fd-3m", "property": "orbital make-up of the electronic states", "method": {"name": "r²SCAN, with Löwdin's projections of the states", "program": "our DFT code", "known_error": "In our tests on 61 crystals, our DFT code and VASP agreed within 0.05 eV on a centre and 1 point on a share nine times in ten, but another choice of orbitals often changes a share by 10 to 60% of itself, and typically moves a centre by 0.1 eV, or by 0.3 for an early metal's d and 0.7 for a metal's p."}, "notes": ["Our DFT code projects the states on free atoms' orbitals, made orthogonal by Löwdin's method, and our own script averages over energy, so counts and shares are approximate.", "A shell's centre is the mean energy of the middle 80% of its filled states, over all its element's atoms, and its marks are the means around their 10% and 90% points. Its count includes its share of the bonds, so a formally empty shell has one too.", "What a shell has below the lowest energy that is counted, as in the 2s bands of N, O and F, is left out, so its count can be short.", "Energies are from the valence-band top, and states are counted down to −12 eV. A shell may have gaps between its marks, so its centre is a mean and needn't be a level. Weight in a distant band can pull a mark far out, and the centre too.", "The shares of the highest filled and the lowest empty state are means over any states that are degenerate with them. Those within 0.3 eV can differ, since a flatter band nearby can outweigh that state.", "The rest of the states lies in shells that aren't named, such as most elements' outer s, or in no orbital, as between the atoms. Most metals' empty p shells aren't projected on, so their neighbours' counts and shares take in part of that weight.", "The remaining notes are on the crystal's structure and ground state.", "The gap in r²SCAN is typically 20 to 30% too narrow, by our tests."], "structure": {"origin_choice": 2, "cell": {"a": 8.991}, "sites": [["Ag", "16c", 0, 0, 0], ["Cr", "8b", 0.375, 0.375, 0.375], ["O", "32e", 0.2686, 0.2686, 0.2686]], "relaxed_in": "r²SCAN", "starting_structure": "a guess, made by putting other elements into another crystal's structure, and relaxing or resizing it with learned potentials"}, "values": {"filled_shells": {"Ag 4d": {"electrons_per_atom": 9.8, "centre_eV": -2.06, "lower_mark_eV": -4.1, "upper_mark_eV": -0.7}, "Cr 3d": {"electrons_per_atom": 3.9, "centre_eV": -4.58, "lower_mark_eV": -5.7, "upper_mark_eV": -1.4}, "O 2p": {"electrons_per_atom": 4.8, "centre_eV": -3.58, "lower_mark_eV": -5.5, "upper_mark_eV": -0.9}}, "shares_within_0.3_eV_of_the_valence_band_top_percent": {"O 2p": 51, "Ag 4d": 48, "Cr 3d": 1, "the rest": 1}, "shares_within_0.3_eV_of_the_conduction_band_bottom_percent": {"Cr 3d": 52, "O 2p": 25, "Ag 4d": 3, "the rest": 20}, "shares_of_the_highest_filled_state_percent": {"O 2p": 56, "Ag 4d": 44}, "shares_of_the_lowest_empty_state_percent": {"Cr 3d": 57, "O 2p": 31, "the rest": 12}}, "ground_state": {"method": "r²SCAN", "program": "our DFT code", "energy_above_hull_meV_per_atom": 0, "magnetic_order": "none"}, "run_times": {"this_property": ["Our DFT code, r²SCAN single point with density of states (14 atoms, 5×5×5 k-mesh, 11×11×11 k-mesh for the density of states): 8 s on 16 vCPUs (AMD EPYC)."]}}